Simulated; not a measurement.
{"material": "P4₂/nmc ZrO₂(100) on P3₂21 SiO₂(10-10)", "family": "junctions of semiconductors and insulators", "design": {"substrate": "SiO2", "film": "ZrO2 P4_2/nmc", "fit": 1}, "method": "One abrupt interface between two stoichiometric slabs in vacuum, at 0 K, with the film strained to the substrate. Indices are on the axes of each space group's standard setting. Each crystal was relaxed beforehand in r²SCAN+rVV10 in VASP. The learned potential PET-MAD ranked its faces and endings, and with D3 chose the arrangement, and but for magnetic metals and some other magnets set the film's thinning and inner displacements and each slab's far face, which DFT holds as they are. r²SCAN+rVV10 in our DFT code (PAW, 480 eV, dipole correction) relaxed up to 6 Å on each side of the interface, and the same atoms of each slab alone, for up to three pairs of endings. The values are those of the pair whose joined cell has the lowest energy in that DFT, once their unlike far faces are allowed for. The joined cells have the same atoms, and what one far face costs more than another is taken from single points of the same method, on slabs as wide as one repeat of the ending, which have those far faces, as the potential relaxed them, under the same top. Band edges are those of the unstrained bulk crystals in HSE06, plus any spin–orbit shift, lined up by the atoms' potentials in each slab's middle, and followed to the interface along any field there. The spin–orbit shifts of ZrO₂ are from r²SCAN in VASP.", "check_against_measurements": {"summary": "The valence offsets were compared with published measurements on 103 pairs, whatever face was measured, and the conduction offsets on 40, many of them derived from measured gaps. They were 0.91 and 0.93 eV off (root mean square). Half of the valence offsets were within 0.38 eV, but 19 missed by over 1 eV, and the worst by 3.9 eV. Sorted afterwards, those with a face that is said to be made neutral by a partly filled plane, or with a warning of a field, did no better than predicting no change, and those with a gap of over 6 eV were about 1.2 eV off. The work and the dipole are unchecked. About a fifth of the library was added after this comparison: most of its magnets, ordered alloys and semimetals, every crystal of over 24 atoms, and those with Pr, Nd or a noble gas.", "properties": {"valence offset": {"bar": "missed, with a mean error in a change of 0.92 eV, against a bar of 0.35 and 1.76 for predicting no change", "least_change_taken_as_resolved": "0.95 eV"}, "conduction offset": {"bar": "missed, with a mean error in a change of 0.70 eV, against a bar of 0.35 and 1.42 for predicting no change", "least_change_taken_as_resolved": "0.95 eV"}}}, "warnings": ["Nothing tests how far the two crystals would react in time, or whether this interface could be grown. Other faces, endings or oxygen contents can give very different values."], "caution": "Some of these results are doubtful; see the notes after them.", "substrate": {"formula": "SiO2", "space_group": "P3_221", "lattice_lengths_A": [4.874, 4.874, 5.383], "face": "(10-10)", "cells_in_the_ending": 1, "outer_planes_before_relaxing": "O, Si at 0.6 Å, O at 1.1 Å, O at 1.7 Å", "on_the_relaxed_bare_face": "each element's outermost atom lies at a depth of 0.0 Å for O and 1.2 Å for Si", "hse06_gap_eV": 7.86, "r2scan_rvv10_gap_without_spin_orbit_coupling_eV": 6.59, "spin_orbit_coupling_included": false, "bare_ionisation_energy_eV": null, "bare_electron_affinity_eV": null}, "film": {"formula": "ZrO2", "space_group": "P4_2/nmc", "lattice_lengths_A": [3.596, 3.596, 5.201], "face": "(100)", "cells_in_the_ending": 1, "outer_planes_before_relaxing": "ZrO₂, ZrO₂ at 1.8 Å", "on_the_relaxed_bare_face": "each element's outermost atom lies at a depth of 0.0 Å for O and 0.3 Å for Zr", "note": "The lattice lengths are the unstrained crystal's, and the bare levels the strained film's.", "hse06_gap_eV": 5.69, "r2scan_rvv10_gap_without_spin_orbit_coupling_eV": 4.58, "spin_orbit_coupling_included": true, "bare_ionisation_energy_eV": 7.25, "bare_electron_affinity_eV": 1.56}, "fit": "4 cells of ZrO₂(100) on 3 of SiO₂(10-10), with [001] along [0001], in 78.7 Å² and 267 atoms; the film is strained by +3.5% and +1.7% in the plane and −1.4% along its normal", "values": {"valence_offset_eV": 0.62, "conduction_offset_eV": -1.55, "work_of_separation_J_per_m2": null, "shortest_distance_across_A": 1.62, "interface_dipole_eV": null, "alignment": "straddling (type I), with the lower conduction edge in ZrO₂ and the higher valence edge in ZrO₂"}, "standard_errors": {}, "definitions": {"valence_offset_eV": "The film's valence edge less the substrate's.", "conduction_offset_eV": "The film's conduction edge less the substrate's.", "work_of_separation_J_per_m2": "The energy to part the interface into two relaxed slabs, with the film still strained.", "shortest_distance_across_A": "The shortest distance between an atom of the substrate and one of the film.", "interface_dipole_eV": "How far joining raises the film's levels against the substrate's, from where a common vacuum level puts them."}, "search": ["SiO₂ ends, before relaxing and in one cell of its face, in O, Si at 0.6 Å, O at 1.1 Å, O at 1.7 Å", "ZrO₂ ends, before relaxing and in one cell of its face, in ZrO₂, ZrO₂ at 1.8 Å"], "other_endings": null, "bonding": "shortest distance across 1.62 Å (O–Si, the film's atom first); contacts within 1.17 times their covalent radii and 0.7 Å of both atoms' shortest: O–Si 3.8 per nm² at 1.62–1.64 Å, Zr–O 3.8 per nm² at 1.98–2.03 Å", "structure": {"cell_A": [[0.0, 5.383, 0.0], [-14.622, 0.0, 0.0], [0.0, 0.0, 53.76]], "symbols": "O O Si Si O O O Si O O O Si Si O O O Si O O O Si Si O O O Si O O O Si Si O O O Si O O O Si Si O O O Si O O O Si Si O O O Si O O O Si Si O O O Si O O O Si Si O O O Si O O O Si Si O O O Si O O O Si Si O O O Si O O O Si Si O O O Si O O O Si Si O O O Si O O O Si Si O O O Si O O O Si Si O O O Si O O O Si Si O O O Si O Zr O O Zr O O Zr O O Zr O O Zr O O Zr O O Zr O O Zr O O Zr O O Zr O O Zr O O Zr O O Zr O O Zr O O Zr O O Zr O O Zr O O Zr O O Zr O O Zr O O Zr O O Zr O O Zr O O Zr O O Zr O O Zr O O Zr O O Zr O O Zr O O Zr O O Zr O O Zr O O Zr O O Zr O O Zr O O Zr O O Zr O O Zr O O Zr O O Zr O O Zr O O Zr O O Zr O O Zr O O", "substrate_atoms": 135, "positions_from_the_learned_potential_A": [[-8.76, 3.95, 7.22], [-7.0, 0.76, 7.46], [-5.91, 1.58, 8.23], [-8.28, 5.16, 8.01], [-4.47, 1.03, 8.32], [-6.19, 2.8, 9.18], [-7.78, 4.86, 9.58], [-7.11, 3.59, 10.27], [-8.12, 2.47, 10.85], [-6.18, 4.16, 11.46], [-5.22, 1.18, 11.98], [-8.62, 1.8, 12.23], [-6.18, 0.0, 12.53], [-7.66, 0.6, 12.75], [-8.64, 2.98, 13.32], [-5.64, 4.78, 13.92], [-9.57, 3.59, 14.49], [-5.64, 2.4, 15.06], [-8.64, 4.19, 15.65], [-7.66, 1.19, 16.22], [-6.18, 1.79, 16.45], [-8.62, 0.0, 16.75], [-5.22, 0.6, 16.97], [-6.2, 2.98, 17.54], [-8.07, 4.78, 18.14], [-7.14, 3.59, 18.71], [-8.07, 2.4, 19.28], [-6.2, 4.19, 19.88], [-5.22, 1.19, 20.44], [-8.62, 1.79, 20.67], [-6.18, 0.0, 20.97], [-7.66, 0.6, 21.2], [-8.64, 2.98, 21.76], [-5.62, 4.76, 22.36], [-9.62, 3.56, 22.89], [-5.63, 2.56, 23.78], [-8.72, 4.12, 24.1], [-7.63, 1.12, 24.53], [-6.21, 1.72, 25.03], [-8.68, 0.02, 25.08], [-5.17, 0.56, 25.48], [-6.56, 2.54, 26.44], [-8.09, 4.82, 26.47], [-7.87, 3.35, 27.08], [-9.17, 2.42, 27.07], [-3.89, 3.95, 7.22], [-2.12, 0.76, 7.46], [-1.04, 1.58, 8.23], [-3.41, 5.16, 8.01], [-14.22, 1.03, 8.32], [-1.32, 2.8, 9.18], [-2.9, 4.86, 9.58], [-2.24, 3.59, 10.27], [-3.25, 2.47, 10.85], [-1.3, 4.16, 11.46], [-0.34, 1.18, 11.98], [-3.75, 1.8, 12.23], [-1.31, 0.0, 12.53], [-2.78, 0.6, 12.75], [-3.77, 2.98, 13.32], [-0.76, 4.78, 13.92], [-4.7, 3.59, 14.49], [-0.76, 2.4, 15.06], [-3.77, 4.19, 15.65], [-2.78, 1.19, 16.22], [-1.31, 1.79, 16.45], [-3.74, 0.0, 16.75], [-0.35, 0.6, 16.97], [-1.33, 2.98, 17.54], [-3.2, 4.78, 18.14], [-2.26, 3.59, 18.71], [-3.2, 2.4, 19.28], [-1.33, 4.19, 19.88], [-0.35, 1.19, 20.44], [-3.74, 1.79, 20.67], [-1.31, 0.0, 20.97], [-2.78, 0.6, 21.2], [-3.77, 2.98, 21.76], [-0.76, 4.78, 22.36], [-4.67, 3.61, 22.98], [-0.78, 2.28, 23.28], [-3.71, 4.22, 24.11], [-2.78, 1.19, 24.49], [-1.31, 1.79, 24.71], [-3.66, 0.04, 25.21], [-0.4, 0.61, 25.34], [-1.21, 3.12, 25.64], [-3.0, 4.79, 26.57], [-2.22, 3.4, 26.87], [-3.15, 2.08, 26.95], [-13.64, 3.95, 7.22], [-11.87, 0.76, 7.46], [-10.78, 1.58, 8.23], [-13.15, 5.16, 8.01], [-9.34, 1.03, 8.32], [-11.06, 2.8, 9.18], [-12.65, 4.86, 9.58], [-11.99, 3.59, 10.27], [-13.0, 2.47, 10.85], [-11.05, 4.16, 11.46], [-10.09, 1.18, 11.98], [-13.49, 1.8, 12.23], [-11.05, 0.0, 12.53], [-12.53, 0.6, 12.75], [-13.51, 2.98, 13.32], [-10.51, 4.78, 13.92], [-14.45, 3.59, 14.49], [-10.51, 2.4, 15.06], [-13.51, 4.19, 15.65], [-12.53, 1.19, 16.22], [-11.05, 1.79, 16.45], [-13.49, 0.0, 16.75], [-10.09, 0.6, 16.97], [-11.08, 2.98, 17.54], [-12.95, 4.78, 18.14], [-12.01, 3.59, 18.71], [-12.95, 2.4, 19.28], [-11.08, 4.19, 19.88], [-10.09, 1.19, 20.44], [-13.49, 1.79, 20.67], [-11.05, 0.0, 20.97], [-12.53, 0.6, 21.2], [-13.51, 2.98, 21.76], [-10.52, 4.79, 22.36], [-14.48, 3.56, 22.9], [-10.59, 2.37, 23.38], [-13.6, 4.08, 24.15], [-12.58, 1.06, 24.5], [-11.17, 1.78, 24.76], [-13.56, 5.35, 25.15], [-10.15, 0.63, 25.29], [-11.37, 3.0, 25.79], [-13.02, 4.89, 26.64], [-12.33, 3.44, 27.02], [-13.5, 2.37, 27.18], [-13.61, 1.15, 46.19], [-0.81, 0.04, 46.54], [-0.82, 2.51, 46.49], [-0.81, 3.92, 45.01], [-13.61, 5.1, 44.74], [-13.61, 2.48, 44.68], [-13.61, 1.67, 42.76], [-0.81, 0.76, 42.76], [-0.82, 3.43, 42.94], [-0.81, 4.47, 41.12], [-13.61, 0.09, 41.12], [-13.61, 2.79, 41.12], [-13.61, 1.74, 39.35], [-0.81, 0.74, 39.35], [-0.81, 3.42, 39.35], [-0.81, 4.47, 37.58], [-13.61, 0.09, 37.57], [-13.61, 2.79, 37.58], [-13.61, 1.74, 35.8], [-0.81, 0.74, 35.8], [-0.81, 3.42, 35.8], [-0.81, 4.47, 34.03], [-13.61, 0.09, 34.03], [-13.61, 2.79, 34.03], [-13.66, 1.78, 32.26], [-0.77, 0.74, 32.33], [-0.73, 3.45, 32.24], [-0.94, 4.15, 30.23], [-13.62, 5.01, 30.25], [-13.93, 2.44, 30.27], [-13.74, 1.18, 28.75], [-0.98, 0.47, 28.76], [-1.5, 3.32, 28.34], [-2.64, 1.15, 46.19], [-4.47, 0.04, 46.54], [-4.47, 2.51, 46.49], [-4.47, 3.92, 45.01], [-2.64, 5.1, 44.74], [-2.64, 2.48, 44.68], [-2.64, 1.67, 42.76], [-4.47, 0.76, 42.76], [-4.47, 3.43, 42.94], [-4.47, 4.47, 41.12], [-2.64, 0.09, 41.12], [-2.64, 2.79, 41.12], [-2.64, 1.74, 39.35], [-4.47, 0.74, 39.35], [-4.47, 3.42, 39.35], [-4.47, 4.47, 37.58], [-2.64, 0.09, 37.57], [-2.64, 2.79, 37.58], [-2.64, 1.74, 35.8], [-4.47, 0.74, 35.8], [-4.47, 3.42, 35.8], [-4.47, 4.47, 34.03], [-2.64, 0.09, 34.03], [-2.64, 2.79, 34.03], [-2.6, 1.66, 32.34], [-4.42, 0.7, 32.39], [-4.45, 3.36, 32.29], [-4.49, 4.28, 30.43], [-2.69, 5.25, 30.57], [-2.48, 2.58, 30.53], [-2.85, 1.44, 28.84], [-4.6, 0.36, 28.8], [-4.53, 2.92, 29.0], [-6.3, 1.15, 46.19], [-8.13, 0.04, 46.54], [-8.13, 2.51, 46.49], [-8.12, 3.92, 45.01], [-6.3, 5.1, 44.74], [-6.3, 2.48, 44.68], [-6.3, 1.67, 42.76], [-8.12, 0.76, 42.76], [-8.13, 3.43, 42.94], [-8.13, 4.47, 41.12], [-6.3, 0.09, 41.12], [-6.3, 2.79, 41.12], [-6.3, 1.74, 39.35], [-8.13, 0.74, 39.35], [-8.13, 3.42, 39.35], [-8.13, 4.47, 37.58], [-6.3, 0.09, 37.57], [-6.3, 2.79, 37.58], [-6.3, 1.74, 35.8], [-8.13, 0.74, 35.8], [-8.13, 3.42, 35.8], [-8.13, 4.47, 34.03], [-6.3, 0.09, 34.03], [-6.3, 2.79, 34.03], [-6.21, 1.66, 32.37], [-8.12, 0.81, 32.31], [-8.32, 3.54, 32.27], [-8.04, 4.51, 30.47], [-6.24, 0.09, 30.66], [-6.43, 2.77, 30.7], [-6.18, 1.64, 29.03], [-8.07, 0.79, 28.99], [-7.46, 3.51, 28.64], [-9.95, 1.15, 46.19], [-11.78, 0.04, 46.54], [-11.78, 2.51, 46.49], [-11.78, 3.92, 45.01], [-9.95, 5.1, 44.74], [-9.95, 2.48, 44.68], [-9.95, 1.67, 42.76], [-11.78, 0.76, 42.76], [-11.78, 3.43, 42.94], [-11.78, 4.47, 41.12], [-9.95, 0.09, 41.12], [-9.95, 2.79, 41.12], [-9.95, 1.74, 39.35], [-11.78, 0.74, 39.35], [-11.78, 3.42, 39.35], [-11.78, 4.47, 37.58], [-9.95, 0.09, 37.57], [-9.95, 2.79, 37.58], [-9.95, 1.74, 35.8], [-11.78, 0.74, 35.8], [-11.78, 3.42, 35.8], [-11.78, 4.47, 34.03], [-9.95, 0.09, 34.03], [-9.95, 2.79, 34.03], [-9.93, 1.79, 32.24], [-11.81, 0.8, 32.14], [-11.81, 3.47, 32.17], [-11.63, 4.46, 30.36], [-9.89, 0.13, 30.55], [-9.88, 2.88, 30.38], [-9.93, 1.66, 28.79], [-11.7, 0.71, 28.86], [-11.49, 3.46, 28.43]], "relaxed_positions_A": [[-8.76, 3.95, 7.22], [-7.0, 0.76, 7.46], [-5.91, 1.58, 8.23], [-8.28, 5.16, 8.01], [-4.47, 1.03, 8.32], [-6.19, 2.8, 9.18], [-7.78, 4.86, 9.58], [-7.11, 3.59, 10.27], [-8.12, 2.47, 10.85], [-6.18, 4.16, 11.46], [-5.22, 1.18, 11.98], [-8.62, 1.8, 12.23], [-6.18, 0.0, 12.53], [-7.66, 0.6, 12.75], [-8.64, 2.98, 13.32], [-5.64, 4.78, 13.92], [-9.57, 3.59, 14.49], [-5.64, 2.4, 15.06], [-8.64, 4.19, 15.65], [-7.66, 1.19, 16.22], [-6.18, 1.79, 16.45], [-8.62, 0.0, 16.75], [-5.22, 0.6, 16.97], [-6.2, 2.98, 17.54], [-8.07, 4.78, 18.14], [-7.14, 3.59, 18.71], [-8.07, 2.4, 19.28], [-6.2, 4.19, 19.88], [-5.22, 1.19, 20.44], [-8.62, 1.79, 20.67], [-6.18, 0.0, 20.97], [-7.66, 0.6, 21.2], [-8.64, 2.98, 21.76], [-5.62, 4.77, 22.36], [-9.63, 3.56, 22.89], [-5.64, 2.54, 23.75], [-8.72, 4.11, 24.11], [-7.64, 1.11, 24.51], [-6.22, 1.72, 25.01], [-8.68, 0.01, 25.08], [-5.19, 0.56, 25.46], [-6.57, 2.57, 26.4], [-8.11, 4.83, 26.47], [-7.86, 3.35, 27.07], [-9.16, 2.41, 27.08], [-3.89, 3.95, 7.22], [-2.12, 0.76, 7.46], [-1.04, 1.58, 8.23], [-3.41, 5.16, 8.01], [-14.22, 1.03, 8.32], [-1.32, 2.8, 9.18], [-2.9, 4.86, 9.58], [-2.24, 3.59, 10.27], [-3.25, 2.47, 10.85], [-1.3, 4.16, 11.46], [-0.34, 1.18, 11.98], [-3.75, 1.8, 12.23], [-1.31, 0.0, 12.53], [-2.78, 0.6, 12.75], [-3.77, 2.98, 13.32], [-0.76, 4.78, 13.92], [-4.7, 3.59, 14.49], [-0.76, 2.4, 15.06], [-3.77, 4.19, 15.65], [-2.78, 1.19, 16.22], [-1.31, 1.79, 16.45], [-3.74, 0.0, 16.75], [-0.35, 0.6, 16.97], [-1.33, 2.98, 17.54], [-3.2, 4.78, 18.14], [-2.26, 3.59, 18.71], [-3.2, 2.4, 19.28], [-1.33, 4.19, 19.88], [-0.35, 1.19, 20.44], [-3.74, 1.79, 20.67], [-1.31, 0.0, 20.97], [-2.78, 0.6, 21.2], [-3.77, 2.98, 21.76], [-0.76, 4.78, 22.36], [-4.67, 3.6, 22.98], [-0.78, 2.28, 23.28], [-3.71, 4.22, 24.11], [-2.79, 1.19, 24.49], [-1.32, 1.79, 24.71], [-3.67, 0.03, 25.21], [-0.41, 0.61, 25.35], [-1.23, 3.12, 25.64], [-3.02, 4.79, 26.57], [-2.23, 3.39, 26.88], [-3.15, 2.07, 26.96], [-13.64, 3.95, 7.22], [-11.87, 0.76, 7.46], [-10.78, 1.58, 8.23], [-13.15, 5.16, 8.01], [-9.34, 1.03, 8.32], [-11.06, 2.8, 9.18], [-12.65, 4.86, 9.58], [-11.99, 3.59, 10.27], [-13.0, 2.47, 10.85], [-11.05, 4.16, 11.46], [-10.09, 1.18, 11.98], [-13.49, 1.8, 12.23], [-11.05, 0.0, 12.53], [-12.53, 0.6, 12.75], [-13.51, 2.98, 13.32], [-10.51, 4.78, 13.92], [-14.45, 3.59, 14.49], [-10.51, 2.4, 15.06], [-13.51, 4.19, 15.65], [-12.53, 1.19, 16.22], [-11.05, 1.79, 16.45], [-13.49, 0.0, 16.75], [-10.09, 0.6, 16.97], [-11.08, 2.98, 17.54], [-12.95, 4.78, 18.14], [-12.01, 3.59, 18.71], [-12.95, 2.4, 19.28], [-11.08, 4.19, 19.88], [-10.09, 1.19, 20.44], [-13.49, 1.79, 20.67], [-11.05, 0.0, 20.97], [-12.53, 0.6, 21.2], [-13.51, 2.98, 21.76], [-10.51, 4.79, 22.36], [-14.48, 3.55, 22.9], [-10.6, 2.37, 23.37], [-13.61, 4.08, 24.16], [-12.59, 1.07, 24.5], [-11.17, 1.78, 24.75], [-13.57, 5.35, 25.15], [-10.16, 0.62, 25.29], [-11.36, 3.01, 25.79], [-13.02, 4.89, 26.64], [-12.33, 3.43, 27.02], [-13.51, 2.36, 27.17], [-13.61, 1.17, 46.2], [-0.81, 0.05, 46.54], [-0.81, 2.53, 46.49], [-0.81, 3.93, 45.01], [-13.6, 5.11, 44.75], [-13.61, 2.49, 44.69], [-13.6, 1.68, 42.77], [-0.81, 0.77, 42.76], [-0.82, 3.44, 42.94], [-0.81, 4.48, 41.13], [-13.61, 0.1, 41.13], [-13.61, 2.8, 41.13], [-13.61, 1.75, 39.35], [-0.81, 0.75, 39.35], [-0.81, 3.43, 39.35], [-0.81, 4.48, 37.58], [-13.61, 0.1, 37.58], [-13.61, 2.8, 37.58], [-13.61, 1.75, 35.81], [-0.81, 0.75, 35.81], [-0.81, 3.43, 35.81], [-0.81, 4.48, 34.04], [-13.61, 0.1, 34.04], [-13.61, 2.8, 34.04], [-13.66, 1.79, 32.27], [-0.77, 0.75, 32.33], [-0.73, 3.46, 32.24], [-0.94, 4.17, 30.24], [-13.62, 5.03, 30.26], [-13.91, 2.46, 30.28], [-13.74, 1.19, 28.75], [-0.98, 0.48, 28.77], [-1.51, 3.33, 28.35], [-2.64, 1.17, 46.2], [-4.47, 0.05, 46.54], [-4.47, 2.53, 46.49], [-4.47, 3.93, 45.01], [-2.64, 5.11, 44.75], [-2.64, 2.49, 44.69], [-2.64, 1.68, 42.77], [-4.47, 0.77, 42.76], [-4.47, 3.44, 42.94], [-4.47, 4.48, 41.13], [-2.64, 0.1, 41.13], [-2.64, 2.8, 41.13], [-2.64, 1.75, 39.35], [-4.47, 0.75, 39.35], [-4.47, 3.43, 39.35], [-4.47, 4.48, 37.58], [-2.64, 0.1, 37.58], [-2.64, 2.8, 37.58], [-2.64, 1.75, 35.81], [-4.47, 0.75, 35.81], [-4.47, 3.43, 35.81], [-4.47, 4.48, 34.04], [-2.64, 0.1, 34.04], [-2.64, 2.8, 34.04], [-2.6, 1.67, 32.34], [-4.43, 0.71, 32.39], [-4.44, 3.37, 32.3], [-4.5, 4.27, 30.44], [-2.69, 5.26, 30.57], [-2.48, 2.59, 30.54], [-2.85, 1.43, 28.85], [-4.6, 0.36, 28.82], [-4.53, 2.91, 29.0], [-6.3, 1.17, 46.2], [-8.12, 0.05, 46.54], [-8.12, 2.53, 46.49], [-8.12, 3.93, 45.01], [-6.29, 5.11, 44.75], [-6.3, 2.49, 44.69], [-6.29, 1.68, 42.77], [-8.12, 0.77, 42.76], [-8.13, 3.44, 42.94], [-8.12, 4.48, 41.13], [-6.3, 0.1, 41.13], [-6.3, 2.8, 41.13], [-6.3, 1.75, 39.35], [-8.12, 0.75, 39.35], [-8.12, 3.43, 39.35], [-8.12, 4.48, 37.58], [-6.3, 0.1, 37.58], [-6.3, 2.8, 37.58], [-6.3, 1.75, 35.81], [-8.12, 0.75, 35.81], [-8.12, 3.43, 35.81], [-8.12, 4.48, 34.04], [-6.3, 0.1, 34.04], [-6.3, 2.8, 34.04], [-6.21, 1.66, 32.38], [-8.13, 0.82, 32.31], [-8.3, 3.54, 32.27], [-8.04, 4.51, 30.47], [-6.24, 0.09, 30.68], [-6.42, 2.79, 30.71], [-6.18, 1.63, 29.06], [-8.06, 0.78, 29.0], [-7.44, 3.51, 28.63], [-9.95, 1.17, 46.2], [-11.78, 0.05, 46.54], [-11.78, 2.53, 46.49], [-11.78, 3.93, 45.01], [-9.95, 5.11, 44.75], [-9.95, 2.49, 44.69], [-9.95, 1.68, 42.77], [-11.78, 0.77, 42.76], [-11.78, 3.44, 42.94], [-11.78, 4.48, 41.13], [-9.95, 0.1, 41.13], [-9.95, 2.8, 41.13], [-9.95, 1.75, 39.35], [-11.78, 0.75, 39.35], [-11.78, 3.43, 39.35], [-11.78, 4.48, 37.58], [-9.95, 0.1, 37.58], [-9.95, 2.8, 37.58], [-9.95, 1.75, 35.81], [-11.78, 0.75, 35.81], [-11.78, 3.43, 35.81], [-11.78, 4.48, 34.04], [-9.95, 0.1, 34.04], [-9.95, 2.8, 34.04], [-9.94, 1.79, 32.25], [-11.82, 0.8, 32.15], [-11.8, 3.47, 32.17], [-11.63, 4.47, 30.36], [-9.89, 0.14, 30.56], [-9.87, 2.89, 30.37], [-9.93, 1.66, 28.8], [-11.7, 0.72, 28.87], [-11.5, 3.47, 28.43]], "largest_force_eV_per_A": 0.045}, "notes_on_the_results": {"warnings": ["The joined cell has rearranged, moving an atom of O in SiO₂ by 1.3 Å, and another search could end elsewhere.", "Alone, the slab of SiO₂ has rearranged, moving an atom of Si by 1.7 Å. Its bare levels are that slab's, and the work is measured against it.", "The comparison with measurements ranked the pairs of endings by their works of separation less the learned potential's costs of cutting their faces, and wasn't repeated with this ranking."], "why_null": "Values of bare_ionisation_energy_eV, bare_electron_affinity_eV, work_of_separation_J_per_m2, interface_dipole_eV and other_endings that aren't known to be sound are left out."}, "run_times": ["structure search with the learned potential PET-MAD and D3 (267 atoms): 893 s on 16 vCPUs (Intel Xeon).", "r²SCAN+rVV10 potentials and edges of a bulk crystal in our DFT code, 2 runs (6 to 9 atoms): 4 to 8 s each on 16 vCPUs (AMD EPYC).", "HSE06 band edges of a bulk crystal in our DFT code, 2 runs (6 to 9 atoms): 6 to 16 s each on 16 vCPUs (AMD EPYC).", "r²SCAN+rVV10 relaxation of a slab in our DFT code, 5 runs (132 to 267 atoms): 136 to 974 s each on 16 vCPUs (AMD EPYC, Intel Xeon).", "r²SCAN+rVV10 single point of a slab in our DFT code, 5 runs (132 to 267 atoms): 44 to 342 s each on 16 vCPUs (AMD EPYC).", "r²SCAN+rVV10 single points of two or three slabs that differ in their far faces, for the ranking, in our DFT code (45 to 54 atoms): 67 s on 16 vCPUs (Intel Xeon).", "HSE06 band edges of SiO₂, at listed points and over the zone, in our DFT code (9 atoms): 8 s on 16 vCPUs (AMD EPYC).", "HSE06 band edges of ZrO₂, at listed points and over the zone, in our DFT code (6 atoms): 6 s on 16 vCPUs (Intel Xeon)."]}